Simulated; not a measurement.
{"formula": "K3PaO4", "space_group": "P2/c", "property": "effective masses", "method": {"name": "r²SCAN without spin–orbit coupling or phonons, as the bare bands' conductivity masses, averaged over each edge's carriers at 300 K", "program": "The DFT code and BoltzTraP2 26.3.1"}, "notes": ["A carrier's mass is the harmonic mean over directions.", "The distance to the next band is the least at one k-point, among the states within 0.1 eV of the edge.", "A density-of-states mass gives the effective density of states at 300 K, and can lie under the conductivity mass where a band isn't parabolic.", "In reality an actinide's 5f bands are much changed by spin–orbit coupling and by correlation, which are left out, so the figures for any edge that is made of them are only a rough guide.", "Coordinates of k are in the reciprocal axes of the conventional cell.", "The remaining notes are on the crystal's structure and ground state.", "Few compounds of Pa have been made, so a missing competing phase is likelier than usual.", "Where empty 5f levels set the gap, that in r²SCAN can be far narrower than a hybrid functional's, and we haven't tested it against measurement.", "With spin–orbit coupling a gap in r²SCAN is usually too narrow, so it needn't be nearer the real one than the gap without."], "caution": "Some of these results are doubtful; see the notes after them.", "values": {"electron_mass_mₑ": 11, "electron_masses_by_direction_mₑ": {"at 2° from c": 5.4, "at 2° from the normal to the bc plane": 17, "along b": 46}, "electron_density_of_states_mass_mₑ": 8.8, "effective_density_of_conduction_states_at_300_K_per_cm3": 6.5e+20, "conduction_bottom_at": "zone-boundary point k = (0.5, 0.5, 0)", "distance_to_the_next_conduction_band_eV": 0.16, "hole_mass_mₑ": 8.8, "hole_masses_by_direction_mₑ": {"at 7° from [101]": 5.6, "along b": 10, "at 4° from [10−1]": 16}, "hole_density_of_states_mass_mₑ": 10, "effective_density_of_valence_states_at_300_K_per_cm3": 8.4e+20, "valence_top_at": "near k = (0.44, 0, −0.44)", "distance_to_the_next_valence_band_eV": 0.0}, "structure": {"cell": {"a": 6.603, "b": 7.484, "c": 6.279, "beta": 109.64}, "sites": [["K", "2e", 0, 0.1226, 0.25], ["K", "2e", 0, 0.6161, 0.25], ["K", "2f", 0.5, 0.3847, 0.25], ["Pa", "2f", 0.5, 0.8784, 0.25], ["O", "4g", 0.2878, 0.3164, 0.5603], ["O", "4g", 0.3189, 0.0895, 0.0026]], "relaxed_in": "r²SCAN", "starting_structure": "a guess, made by putting other elements into another crystal's structure, and relaxing or resizing it with learned potentials"}, "ground_state": {"method": "r²SCAN", "program": "dft", "energy_above_hull_meV_per_atom": 0, "magnetic_order": "none"}, "notes_on_the_results": {"on_the_method": {"known_error": "We have no test on bands as narrow as its electrons' and holes', whose masses depend strongly on the functional, and whose real carriers often hop as small polarons."}}, "run_times": {"this_property": ["r²SCAN single point with band energies, 4 runs (16 atoms, 36 k-points): from 14 s (bands at 292 k-points) to 27 s (bands at 63 k-points) on 16 vCPUs (Intel Xeon), summing to 88 s.", "r²SCAN single point with band energies, 2 runs (16 atoms, 36 k-points): 13 s (bands at 1 k-point) and 19 s (bands at 8 k-points) on 4 vCPUs (Intel Xeon).", "BoltzTraP2, band interpolation and Boltzmann transport (16 atoms, 10 bands, 323 irreducible k-points): 9 s on 4 vCPUs (AMD EPYC).", "Together these used 26 vCPU-minutes."]}}